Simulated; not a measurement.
{"title": "Diffusion of F through ordered Ti₂CN, as an interstitial", "series": ["F in conducting nitrides, between the sites", "Light impurities in ordered Ti₂CN, between the sites"], "method": "Plane-wave PAW DFT in VASP 6.6.1, in a neutral periodic cell of the ideal crystal, of fixed size, with no spin–orbit coupling. The supercells have no spin, though PBEsol tested the guest's main structures for a moment. The learned potentials PET-OMat-S 1.0 and PET-MAD-S 1.6 proposed structures and shaped the optimiser's steps, and give none of the values. r²SCAN relaxed them with quicker settings: a coarse 2×2×2 k-mesh, a smearing of 0.2 eV, a cutoff of 400 eV, and softer PAW datasets, some with fewer semicore shells. Those also gave the guest's force constants, by central differences with the host held still. Its final energies are single points at 500 eV, with the recommended or harder datasets, on a 5×5×5 mesh in the coarse mesh's density (Harris's energy), extrapolated from a smearing of 0.1 eV to none. For those each structure was given any symmetry that it had within 0.1 Å, and stretched to those datasets' lattice, which was relaxed at 800 eV. r²SCAN+rVV10, PBEsol and RPBE gave single points at those structures on the coarse mesh, stretched to each one's own lattice (for r²SCAN+rVV10 only to first order, by the pressure), and take r²SCAN's correction for the mesh and its force constants. Each relaxed its own gases and elements.", "search": "Between them the potentials found 81 forms and tried 343 paths. r²SCAN's runs on those that could matter numbered 64 for single points, 7 for relaxations and 1 for searches for saddles. Each new saddle that converged was followed down to its ends. Twenty random cases were searched again, harder and from another seed but with the same potentials. They gave no path that was over 0.02 eV (1%) lower. The guest may push out a host atom that stays near, but the crystal has no other defect. In a real film, grain boundaries are often much faster than the lattice.", "definitions": "A migration barrier is the highest saddle of the lowest path found on which the guest can travel without end in those directions, over its lowest form. Directions are on the conventional cell's three axes. The diffusivity is a lone interstitial's, from harmonic transition-state theory for each hop found, summed over the crystal's network of them. It counts only the guest's own vibrations, and leaves out the host's, tunnelling, recrossing, expansion, melting and changes of phase. The theory fails where a barrier is under a few kT, and an error of 0.1 eV is 0.75 decades at 400 °C. The activation energy and D₀ are those of the tangent to ln D against 1/kT. The permeability is the interstitials' steady flux times a film's thickness, with 1 bar of each named gas on one side and no guest on the other. It assumes a dilute solution, surfaces in equilibrium with the gases, and that no compound of the guest forms, so under a reactive gas it's only a coefficient, to be scaled down to the guest's real activity. A relaxation volume is the defect's swelling of the crystal at a fixed shape: the rise in the cell's pressure times its volume, over the bulk modulus for an even scaling of the perfect crystal. A free crystal's can differ much where the crystal is anisotropic or its atoms shift under pressure, and a small one even in sign. The strain energy is roughly what the even swelling would release, and hasn't been taken off.", "known_errors": "We found no sound measurement for this sort of guest and host, so these values are unchecked. In tests, a still finer mesh moved barriers by up to 0.04 eV (3%) in eight cases, harder datasets at 600 eV by up to 0.01 eV (1%) in six, and a self-consistent density by as much in five. The fine mesh's own correction can be 0.2 eV (about 10%), so the path that the coarse one chose may not be quite the lowest. The cell's size wasn't tested. Relaxation volumes come from the coarse mesh, and were up to 12% off for five interstitials, and probably about 20% for copper's vacancy, though one doubtful test gave 50%. A hop that seemed to lie well under the highest had only one single point, which can miss its top.", "doubts": ["Some of these results are doubtful; see the notes after them."], "host": {"name": "ordered Ti₂CN", "structure": "rock salt with C and N in the γ-LiFeO₂ order, as a model of the random alloy", "space_group": "I4_1/amd (141)", "r²SCAN lattice constants, Å": [4.277, 4.277, 8.592], "r²SCAN bulk modulus, under a uniform stretch with no relaxation, GPa": 282, "supercell": "128 sites, about 12 Å or more from their images", "formation energy, eV per atom": {"r²SCAN": -1.53, "r²SCAN+rVV10": -1.58, "PBEsol": -1.46, "RPBE": -1.23}, "r²SCAN mean Bader charges, e": {"Ti": 1.8, "C": -1.86, "N": -1.74}}, "traps": "In r²SCAN, the C vacancy binds this guest by 5.09 eV. That vacancy isn't a plain one: when alone a host atom takes another element's site, and with the guest a host atom takes another element's site. In r²SCAN, the N vacancy binds this guest by 5.13 eV. In r²SCAN, the Ti vacancy binds this guest by 3.94 eV. That vacancy isn't a plain one: with the guest a host atom leaves its site. With vacancies in equilibrium, r²SCAN has at most about 10^-29 of the guests as interstitials at 400 °C. So a measured diffusivity would be that much lower, unless the guest moves faster with vacancies, which wasn't calculated. Such traps lower the effective diffusivity, but not the steady permeation by interstitials.", "values": {"migration barrier in all three dimensions, eV": {"static": {"r²SCAN": 2.1, "r²SCAN+rVV10": 2.1, "PBEsol": 2.72, "RPBE": 2.34}, "with zero-point energies": {"r²SCAN": 2.1, "r²SCAN+rVV10": 2.1, "PBEsol": 2.72, "RPBE": 2.34}}, "agreement": "r²SCAN, r²SCAN+rVV10, PBEsol and RPBE put the lowest static barrier from 2.10 to 2.72 eV, a spread of 30% of r²SCAN's value.", "diffusivity in the fastest direction": {"direction, in r²SCAN at 400 °C": "along [0 0 1]", "log₁₀ D, with D in m²/s": {"100 °C": {"r²SCAN": -35.7, "r²SCAN+rVV10": -35.7, "PBEsol": -44.1, "RPBE": -39.0}, "400 °C": {"r²SCAN": -23.0, "r²SCAN+rVV10": -23.1, "PBEsol": -27.7, "RPBE": -24.9}, "800 °C": {"r²SCAN": -17.2, "r²SCAN+rVV10": -17.2, "PBEsol": -20.1, "RPBE": -18.3}}, "activation energy at 400 °C, eV": {"r²SCAN": 2.1, "r²SCAN+rVV10": 2.1, "PBEsol": 2.72, "RPBE": 2.35}, "log₁₀ D₀ at 400 °C, with D₀ in m²/s": {"r²SCAN": -7.3, "r²SCAN+rVV10": -7.3, "PBEsol": -7.3, "RPBE": -7.3}}, "diffusivity in the slowest direction": {"direction, in r²SCAN at 400 °C": "within the (0 0 1) plane", "log₁₀ D, with D in m²/s": {"100 °C": {"r²SCAN": -36.0, "r²SCAN+rVV10": -36.0, "PBEsol": -44.4, "RPBE": -39.3}, "400 °C": {"r²SCAN": -23.3, "r²SCAN+rVV10": -23.4, "PBEsol": -28.0, "RPBE": -25.2}, "800 °C": {"r²SCAN": -17.5, "r²SCAN+rVV10": -17.5, "PBEsol": -20.4, "RPBE": -18.6}}, "activation energy at 400 °C, eV": {"r²SCAN": 2.1, "r²SCAN+rVV10": 2.1, "PBEsol": 2.72, "RPBE": 2.35}, "log₁₀ D₀ at 400 °C, with D₀ in m²/s": {"r²SCAN": -7.6, "r²SCAN+rVV10": -7.6, "PBEsol": -7.6, "RPBE": -7.6}}, "log₁₀ of the permeability in the fastest direction, in atoms m⁻¹ s⁻¹": {"under F₂": {"100 °C": {"r²SCAN": -25.5, "r²SCAN+rVV10": -25.5, "PBEsol": -31.1, "RPBE": -29.3}, "400 °C": {"r²SCAN": -6.2, "r²SCAN+rVV10": -6.2, "PBEsol": -9.3, "RPBE": -8.3}, "800 °C": {"r²SCAN": 2.8, "r²SCAN+rVV10": 2.8, "PBEsol": 0.8, "RPBE": 1.4}}, "under HF and H₂": {"100 °C": {"r²SCAN": -62.9, "r²SCAN+rVV10": -62.8, "PBEsol": -68.2, "RPBE": -65.1}, "400 °C": {"r²SCAN": -27.1, "r²SCAN+rVV10": -27.1, "PBEsol": -30.1, "RPBE": -28.3}, "800 °C": {"r²SCAN": -10.4, "r²SCAN+rVV10": -10.4, "PBEsol": -12.3, "RPBE": -11.2}}}}, "the lowest form, in r²SCAN": {"form": "The guest is on a site of N, 0.36 Å from its centre. An atom of N (4.5 Å from the guest) stands on a site of C. An atom of C (2.4 Å from the guest) lies off the sites, or shares one.", "guest's nearest atoms' distances, Å": {"Ti": [2.12, 2.14, 2.15, 2.49, 2.49, 2.69], "C": [2.4, 2.73], "N": [2.75]}, "guest's Bader charge, e": -0.86, "guest's Bader volume, Å³": 9.5, "quanta of the guest's vibrations, meV": [35, 37, 47], "relaxation volume, Å³": 10.9, "strain energy of the fixed cell, eV": 0.08, "atoms around the guest (x y z from it, Å)": "Ti -2.10 -0.19 0.19; Ti 0.22 2.12 0.14; Ti 0.22 -0.19 -2.13; C 1.71 -1.19 1.18; Ti 0.21 -2.47 0.24; Ti 0.20 -0.31 2.46; Ti 2.69 -0.03 -0.03; C -1.91 1.94 0.17; N -1.91 -0.19 -1.97; C 0.23 1.95 -1.98; N 0.24 1.88 2.30; C -1.90 -0.21 2.31; C -1.90 -2.32 0.19; C 0.24 -2.32 -1.93; C 2.37 1.97 0.15; N 2.38 -0.17 -2.02; C 2.36 -0.31 2.21; C 2.36 -2.21 0.29; Ti -1.91 1.94 -1.94; N 0.13 -2.45 2.46"}, "the highest saddle for travel in all three dimensions, in r²SCAN": {"on a hop in which": "an atom of N moves 1.6 Å and the guest moves 1.45 Å", "form": "The guest lies 1.08 Å from the nearest site, which is one of N. Site with no atom of its own within 0.7 Å: N (1.1 Å from the guest). An atom of N (2.0 Å from the guest) lies off the sites, or shares one.", "guest's nearest atoms' distances, Å": {"Ti": [1.94, 1.97, 1.98], "N": [2.01, 2.34], "C": [2.32, 2.37]}, "guest's Bader charge, e": -0.79, "guest's Bader volume, Å³": 7.8, "quanta of the guest's vibrations across the path, meV": [58, 62], "relaxation volume, Å³": 14.8, "strain energy of the fixed cell, eV": 0.15, "atoms around the guest (x y z from it, Å)": "Ti 0.64 1.71 0.66; Ti 0.64 -0.72 -1.72; Ti -1.75 -0.69 0.61; N 1.15 -1.23 1.10; C -1.61 1.56 0.62; N 0.63 1.55 -1.63; C -1.60 -0.69 -1.61; Ti -1.55 1.49 -1.53; Ti 0.62 -0.67 2.84; Ti 2.87 -0.67 0.59; Ti 0.61 -2.94 0.61; C 2.74 1.47 0.60; C 0.61 1.48 2.74; N -1.52 -0.66 2.73; C 2.74 -0.67 -1.55; C -1.53 -2.79 0.60; N 0.61 -2.80 -1.55; Ti -1.53 1.48 2.70; Ti 2.72 1.47 -1.53"}, "path": {"about": "These hops can be repeated without end, with any steps between forms that differ by under 0.35 Å, which are taken to have no barrier and aren't listed. Energies here are r²SCAN's with the quicker settings, which can be 0.1 eV or more off, over form A, which is the lowest. A form with no energy wasn't fully relaxed in DFT, and its shape may be a learned potential's. A is in none of these hops, so the barrier includes their forms' height over it, and reaching them from A may cost more.", "forms": {"A": {"energy, eV": 0.0, "form": "The guest is on a site of N, 0.36 Å from its centre. An atom of N (4.5 Å from the guest) stands on a site of C. An atom of C (2.4 Å from the guest) lies off the sites, or shares one.", "guest's nearest atoms' distances, Å": {"Ti": [2.12, 2.14, 2.15, 2.49, 2.49, 2.69], "C": [2.4, 2.73], "N": [2.75]}}, "B": {"energy, eV": 0.56, "form": "The guest is on a site of N, 0.39 Å from its centre. An atom of N (2.3 Å from the guest) lies off the sites, or shares one.", "guest's nearest atoms' distances, Å": {"Ti": [2.09, 2.1, 2.18, 2.4, 2.67, 2.67], "N": [2.28], "C": [2.68]}}, "C": {"energy, eV": null, "form": "The guest lies 1.82 Å from the nearest site, which is one of N.", "guest's nearest atoms' distances, Å": {"Ti": [1.98, 1.98, 2.02, 2.02], "C": [2.12, 2.12], "N": [2.12, 2.13]}}}, "hops": [{"from": "B", "to": "C", "in which": "an atom of N moves 1.6 Å and the guest moves 1.45 Å", "top, eV": 2.2}, {"from": "C", "to": "B", "in which": "an atom of N moves 1.6 Å and the guest moves 1.45 Å", "top, eV": 2.2}, {"from": "B", "to": "B", "top, eV": null, "note": "No saddle was shown to join these forms. The path is a learned potential's or a straight one, which DFT checked only by single points."}]}, "notes_on_the_results": {"doubts": ["In the lowest interstitial at least one of the host's atoms has left its own site, which may take a high barrier. The values assume that such an atom stays near, though it may go off altogether and leave the guest with a vacancy. By the quicker settings, the guest in the undisturbed crystal lies about 1.6 eV higher, and would have a higher solution energy, a stronger binding to vacancies and perhaps a lower barrier, by up to that much."]}, "run_times": ["a perfect crystal, relaxed in r²SCAN in VASP, 4 runs (2 to 8 atoms): 68 to 3,578 s each on 32 vCPUs (AMD EPYC, Intel Xeon).", "a perfect crystal, relaxed in PBEsol in VASP, 3 runs (2 to 8 atoms): 49 to 1,814 s each on 32 vCPUs (AMD EPYC, Intel Xeon).", "a perfect crystal, relaxed in RPBE in VASP, 3 runs (2 to 8 atoms): 35 to 1,243 s each on 32 vCPUs (AMD EPYC, Intel Xeon).", "a perfect crystal, relaxed in r²SCAN+rVV10 in VASP, 3 runs (2 to 8 atoms): 68 to 1,840 s each on 32 vCPUs (AMD EPYC).", "a reference gas, relaxed in r²SCAN in VASP, with its vibrations, 4 runs (2 atoms): 197 to 355 s each on 16 vCPUs (AMD EPYC, Intel Xeon).", "a reference gas, relaxed in PBEsol in VASP, with its vibrations, 4 runs (2 atoms): 131 to 195 s each on 16 vCPUs (AMD EPYC, Intel Xeon).", "a reference gas, relaxed in RPBE in VASP, with its vibrations, 4 runs (2 atoms): 90 to 185 s each on 16 vCPUs (AMD EPYC).", "a reference gas, relaxed in r²SCAN+rVV10 in VASP, with its vibrations, 4 runs (2 atoms): 550 to 1,448 s each on 16 vCPUs (AMD EPYC).", "single points in r²SCAN and r²SCAN+rVV10 in VASP, with Bader charges by critic2, and r²SCAN's levels on the fine mesh, 3 runs (128 to 129 atoms): 4,101 to 14,264 s each on 32 vCPUs (AMD EPYC).", "a PBEsol single point in VASP, on the coarse mesh, 3 runs (128 to 129 atoms): 821 to 1,219 s each on 16 vCPUs (AMD EPYC, Intel Xeon).", "a RPBE single point in VASP, on the coarse mesh, 3 runs (128 to 129 atoms): 1,062 to 1,482 s each on 16 vCPUs (AMD EPYC).", "a search for forms and paths with the learned potential PET-OMat-S 1.0, which only proposes structures (129 atoms): 2,130 s on 8 vCPUs (AMD EPYC).", "a search for forms and paths with the learned potential PET-MAD-S 1.6, which only proposes structures (129 atoms): 5,284 s on 8 vCPUs (AMD EPYC).", "the choice of the next runs, with any further paths from the learned potential PET-OMat-S 1.0, 8 runs: 2 to 5 s each on 4 vCPUs (AMD EPYC, Intel Xeon).", "a r²SCAN single point in VASP, to screen a proposed structure, 64 runs (129 atoms): 571 to 1,795 s each on 16 vCPUs (AMD EPYC, Intel Xeon).", "a r²SCAN relaxation in VASP, with the guest's force constants, 7 runs (129 atoms): 1,776 to 5,491 s each on 32 vCPUs (AMD EPYC).", "a r²SCAN search for a saddle in VASP, with the guest's force constants and a descent to its ends (129 atoms): 6,828 s on 32 vCPUs (AMD EPYC).", "PBEsol single points in VASP, with and without spin, 2 runs (129 atoms): 1,868 to 1,886 s each on 16 vCPUs (AMD EPYC, Intel Xeon)."]}